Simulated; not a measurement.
{"series": "Wet etching by HO₂⁻, as an oxidant, with 3 further water molecules: Si–SiH₃, with H or SiH₃ on the centre", "what_changes": "the number of SiH₃ groups on the centre", "about": "These values are gathered from the members' own records, and the series may have further members that aren't given here. A pair of members is compared in the methods that have both. The methods disagree on it if two put it in opposite orders, each by more than any stated margin, and it's otherwise too close to tell if one is within that margin. Signs are counted likewise. A percentage is null where the mean size is within the margin. Agreement between methods doesn't show that they're right.", "quantities": [{"quantity": "the free-energy barrier at 25 °C, in kJ/mol, as the largest rise from the separate reactants, their complex or an intermediate", "methods_and_checks": ["Each cluster is a free molecule, whose name gives the bond that breaks after a dash, or as atoms 1 and 2 of its SMILES, and one step's rate isn't a film's etch rate. The functionals' values are def2-TZVPD single points by PySCF 2.15.1, in SMD water unless another continuum is named, on B3LYP-D4's structures, which a learned potential proposed, and with B3LYP-D4's vibrations. Any CCSD(T) is Psi4 1.11's DLPNO, with MP2's correction to the basis limit and ωB97M-V's solvation. The separate reactants are the cluster alone, and the etchant with its waters, each at 1 mol/L but for water, which is pure. Every method's barrier is along the path whose top is the lowest found by ωB97M-V, though it may start from a minimum beside that path, and every method's highest free energy is on that same path, which needn't be the lowest by the other methods. These calculations missed their check against measurements. ωB97M-V's barriers are 13 kJ/mol (17%) off on average for molecules in water, and order 49 of 53 clearly different pairs rightly, but its differences are about as far off as the measured ones are large. Against films' etch rates it's 27 kJ/mol (30%) off for Si, Ge and their compounds, and 44 (54%) too low for metals' oxides. It orders only 24 of 35 clear pairs of films rightly, and wrongly makes nitride faster than silica in dilute HF, and Ge slower than Si in H₂O₂.", "In our oxidations by peroxides, ωB97M-V is on average 14 kJ/mol (about 12% of the barrier) above CCSD(T) at 100 highest saddles whose O–O is over 1.7 Å, by up to 49, but on average level with it at 292 shorter ones. So a barrier with a long O–O is probably too high, and its choice between two mechanisms with unlike O–O lengths is unreliable.", "The products' complex is the lowest oxidised form that was found, which may lie further steps beyond the last saddle."], "members": [{"member": "SiH₃–SiH₃", "note": "Oxidation in several steps.", "ωB97M-V": 64.3, "PBE0-D3(BJ)": 57.9, "r²SCAN-D4": 43.7, "LC-ωPBE-D3(BJ)": 88.6, "CCSD(T)": 57.9, "ωB97M-V in C-PCM": 55.3}, {"member": "SiH₂(SiH₃)–SiH₃", "note": "Oxidation in several steps.", "ωB97M-V": 62.1, "PBE0-D3(BJ)": 55.7, "r²SCAN-D4": 40.2, "LC-ωPBE-D3(BJ)": 87.9, "CCSD(T)": 55.9, "ωB97M-V in C-PCM": 55.3}, {"member": "SiH(SiH₃)₂–SiH₃", "note": "Oxidation in several steps.", "ωB97M-V": 53.9, "PBE0-D3(BJ)": 49.8, "r²SCAN-D4": 42.6, "LC-ωPBE-D3(BJ)": 78.0, "CCSD(T)": 50.3, "ωB97M-V in C-PCM": 46.9}, {"member": "Si(SiH₃)₃–SiH₃", "note": "Oxidation in several steps. Its record lists a doubt.", "ωB97M-V": 50.7, "PBE0-D3(BJ)": 60.2, "LC-ωPBE-D3(BJ)": 86.1, "ωB97M-V in C-PCM": 44.5}]}, {"quantity": "the path's highest free energy above the separate reactants at 25 °C, in kJ/mol", "methods_and_checks": ["Each cluster is a free molecule, whose name gives the bond that breaks after a dash, or as atoms 1 and 2 of its SMILES, and one step's rate isn't a film's etch rate. The functionals' values are def2-TZVPD single points by PySCF 2.15.1, in SMD water unless another continuum is named, on B3LYP-D4's structures, which a learned potential proposed, and with B3LYP-D4's vibrations. Any CCSD(T) is Psi4 1.11's DLPNO, with MP2's correction to the basis limit and ωB97M-V's solvation. The separate reactants are the cluster alone, and the etchant with its waters, each at 1 mol/L but for water, which is pure. Every method's barrier is along the path whose top is the lowest found by ωB97M-V, though it may start from a minimum beside that path, and every method's highest free energy is on that same path, which needn't be the lowest by the other methods. These calculations missed their check against measurements. ωB97M-V's barriers are 13 kJ/mol (17%) off on average for molecules in water, and order 49 of 53 clearly different pairs rightly, but its differences are about as far off as the measured ones are large. Against films' etch rates it's 27 kJ/mol (30%) off for Si, Ge and their compounds, and 44 (54%) too low for metals' oxides. It orders only 24 of 35 clear pairs of films rightly, and wrongly makes nitride faster than silica in dilute HF, and Ge slower than Si in H₂O₂.", "In our oxidations by peroxides, ωB97M-V is on average 14 kJ/mol (about 12% of the barrier) above CCSD(T) at 100 highest saddles whose O–O is over 1.7 Å, by up to 49, but on average level with it at 292 shorter ones. So a barrier with a long O–O is probably too high, and its choice between two mechanisms with unlike O–O lengths is unreliable.", "The products' complex is the lowest oxidised form that was found, which may lie further steps beyond the last saddle."], "members": [{"member": "SiH₃–SiH₃", "ωB97M-V": 64.3, "PBE0-D3(BJ)": 57.9, "r²SCAN-D4": 43.7, "LC-ωPBE-D3(BJ)": 88.6, "CCSD(T)": 57.9, "ωB97M-V in C-PCM": 55.3}, {"member": "SiH₂(SiH₃)–SiH₃", "ωB97M-V": 62.1, "PBE0-D3(BJ)": 55.7, "r²SCAN-D4": 40.2, "LC-ωPBE-D3(BJ)": 87.9, "CCSD(T)": 55.9, "ωB97M-V in C-PCM": 55.3}, {"member": "SiH(SiH₃)₂–SiH₃", "ωB97M-V": 53.9, "PBE0-D3(BJ)": 49.8, "r²SCAN-D4": 42.6, "LC-ωPBE-D3(BJ)": 78.0, "CCSD(T)": 50.3, "ωB97M-V in C-PCM": 46.9}, {"member": "Si(SiH₃)₃–SiH₃", "ωB97M-V": 50.7, "PBE0-D3(BJ)": 60.2, "LC-ωPBE-D3(BJ)": 86.1, "ωB97M-V in C-PCM": 44.5}]}]}